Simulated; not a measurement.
{"formula": "Ti6AgBi2", "space_group": "P-62m", "property": "orbital make-up of the electronic states", "method": {"name": "r²SCAN, with Löwdin's projections of the states", "program": "our DFT code", "known_error": "In our tests on 61 crystals, our DFT code and VASP agreed within 0.05 eV on a centre and 1 point on a share nine times in ten, but another choice of orbitals often changes a share by 10 to 60% of itself, and typically moves a centre by 0.1 eV, or by 0.3 for an early metal's d and 0.7 for a metal's p."}, "notes": ["Our DFT code projects the states on free atoms' orbitals, made orthogonal by Löwdin's method, and our own script averages over energy, so counts and shares are approximate.", "A shell's centre is the mean energy of the middle 80% of its filled states, over all its element's atoms, and its marks are the means around their 10% and 90% points. Its count includes its share of the bonds, so a formally empty shell has one too.", "Energies are from the Fermi level, and states are counted down to −12 eV, or −17 for Ti 3d, Bi 6s and Bi 6p. A shell may have gaps between its marks, so its centre is a mean and needn't be a level. Weight in a distant band can pull a mark far out, and the centre too.", "Densities of states are of both spins, and are converged to about 5%, except beside narrow peaks and in dips. Those at the Fermi level are averaged over about 0.1 eV, so beside a steep edge they take in its tail.", "The rest of the states lies in shells that aren't named, such as most elements' outer s, or in no orbital, as between the atoms. Most metals' empty p shells aren't projected on, so their neighbours' counts and shares take in part of that weight.", "These states are calculated without spin–orbit coupling, which would split Bi 6p."], "caution": "The crystal's structure or ground state is in some doubt; see the notes after the results.", "values": {"filled_shells": {"Ti 3d": {"electrons_per_atom": 3.0, "centre_eV": -1.24, "lower_mark_eV": -4.2, "upper_mark_eV": -0.2}, "Ag 4d": {"electrons_per_atom": 9.6, "centre_eV": -6.01, "lower_mark_eV": -6.3, "upper_mark_eV": -5.6}, "Bi 6s": {"electrons_per_atom": 1.6, "centre_eV": -11.96, "lower_mark_eV": -12.6, "upper_mark_eV": -9.4}, "Bi 6p": {"electrons_per_atom": 3.8, "centre_eV": -3.71, "lower_mark_eV": -5.3, "upper_mark_eV": -1.7}}, "states_at_the_fermi_level_per_eV_per_atom": 0.76, "mean_states_per_eV_per_atom_in_ranges_from_the_fermi_level": {"−1.5 to 0 eV": 1.15, "−0.3 to 0 eV": 0.9, "0 to 0.3 eV": 0.74, "0 to 1.5 eV": 1.12}, "shares_at_the_fermi_level_percent": {"Ti 3d": 91, "Ag 4d": 2, "Bi 6p": 2, "the rest": 6}, "states_at_the_fermi_level_per_eV_per_atom_of_its_element": {"Ti 3d": 1.04, "Ag 4d": 0.11, "Bi 6s": 0.004, "Bi 6p": 0.054}}, "structure": {"cell": {"a": 7.401, "c": 3.657}, "sites": [["Ti", "3f", 0.3956, 0, 0], ["Ti", "3g", 0.752, 0, 0.5], ["Ag", "1a", 0, 0, 0], ["Bi", "2d", "1/3", "2/3", 0.5]], "relaxed_in": "r²SCAN", "starting_structure": "a guess, made by putting other elements into a known structure and scaling its cell"}, "ground_state": {"method": "r²SCAN", "program": "our DFT code", "energy_above_hull_meV_per_atom": 143, "magnetic_order": "antiferromagnetic", "kind_of_order_is_decided_in_this_method": false}, "notes_on_the_results": {"notes": ["Within 1.5 eV of the Fermi level the density of states, per eV and atom and averaged over about 0.1 eV, is highest (1.94) at the upper end of that range. Within 1.5 eV of the Fermi level it is lowest (0.66) at +0.40 eV.", "The remaining notes are on the crystal's structure and ground state.", "The magnetic order is undecided, since the lowest states are too close to rank with confidence. DFT often gives a metal weak moments that the real one lacks, so this one's may not be real."]}, "run_times": {"this_property": ["Our DFT code, r²SCAN single point with density of states (18 atoms, 150 k-points, 810-point k-mesh for the density of states, spin-polarised): 3.5 min on 16 vCPUs (AMD EPYC)."]}}